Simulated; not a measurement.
{"series": "Diffusion of Ag along the Σ3 (112)[1-10] symmetric tilt boundary of metals", "what_changes": "the host", "about": "These values are gathered from the members' own records, and the series may have further members that aren't given here. A pair of members is compared in the methods that have both. The methods disagree on it if two put it in opposite orders, each by more than any stated margin, and it's otherwise too close to tell if one is within that margin. Signs are counted likewise. A percentage is null where the mean size is within the margin. Agreement between methods doesn't show that they're right.", "quantities": [{"quantity": "activation energy in the easiest direction, in eV", "methods_and_checks": ["r²SCAN forms and saddles in the DFT code, from a learned potential's search, with the other methods as single points on those structures, scaled to their own lattices. They're at 0 K, with one defect in a small periodic cell. Each activation energy counts from the lowest state in its own cell, so a boundary that binds the mover can have a higher one than the crystal and still carry more. H, B, C, N and O were made to travel only as interstitials. This sort missed its lab check, of activation energies in metals. Differences between guests in one metal were off by 0.41 eV, or 148% of their measured size. Differences between metals' self-diffusion were off by 0.50 eV, or 54% of their measured size. Most guests' measurements are of the triple product, which includes segregation, and were compared with the route's top over the guest in the perfect crystal. The median of three of our higher-energy boundaries stood for a polycrystal. Each was taken in its easiest direction, though a real polycrystal needs the harder ones too."], "members": [{"member": "Cu (fcc)", "r²SCAN": 1.25, "PBEsol": 1.42, "RPBE": 1.07}, {"member": "Mo (bcc)", "r²SCAN": 3.75, "PBEsol": 3.67, "RPBE": 3.36}, {"member": "Rh (fcc)", "r²SCAN": 2.43, "PBEsol": 2.67, "RPBE": 2.23}], "agreement": {"margin": 0.05, "all methods": {"on_each_member's_sign": {"agree": 3, "disagree": 0}, "on_each_pair's_order": {"agree": 3, "disagree": 0}}, "PBEsol against r²SCAN": {"on_each_member's_sign": {"agree": 3, "disagree": 0}, "on_each_pair's_order": {"agree": 3, "disagree": 0}, "mean_difference": 0.11, "mean_absolute_difference_as_percent_of_the_mean_size": 6.6, "mean_absolute_difference_in_changes_between_members_as_percent_of_their_mean_size": 12.8}, "RPBE against r²SCAN": {"on_each_member's_sign": {"agree": 3, "disagree": 0}, "on_each_pair's_order": {"agree": 3, "disagree": 0}, "mean_difference": -0.257, "mean_absolute_difference_as_percent_of_the_mean_size": 10.4, "mean_absolute_difference_in_changes_between_members_as_percent_of_their_mean_size": 8.4}}}, {"quantity": "segregation energy of the lowest state, in eV (negative where it's bound)", "methods_and_checks": ["r²SCAN forms and saddles in the DFT code, from a learned potential's search, with the other methods as single points on those structures, scaled to their own lattices. They're at 0 K, with one defect in a small periodic cell. Each activation energy counts from the lowest state in its own cell, so a boundary that binds the mover can have a higher one than the crystal and still carry more. H, B, C, N and O were made to travel only as interstitials. This sort missed its lab check, of activation energies in metals. Differences between guests in one metal were off by 0.41 eV, or 148% of their measured size. Differences between metals' self-diffusion were off by 0.50 eV, or 54% of their measured size. Most guests' measurements are of the triple product, which includes segregation, and were compared with the route's top over the guest in the perfect crystal. The median of three of our higher-energy boundaries stood for a polycrystal. Each was taken in its easiest direction, though a real polycrystal needs the harder ones too."], "members": [{"member": "Cu (fcc)", "r²SCAN": -0.27, "PBEsol": -0.24, "RPBE": -0.22}, {"member": "Mo (bcc)", "r²SCAN": -0.39, "PBEsol": -0.37, "RPBE": -0.35}, {"member": "Rh (fcc)", "r²SCAN": -0.37, "PBEsol": -0.36, "RPBE": -0.35}], "agreement": {"margin": 0.05, "all methods": {"on_each_member's_sign": {"agree": 3, "disagree": 0}, "on_each_pair's_order": {"agree": 2, "disagree": 0, "too_close_to_tell": 1}}, "PBEsol against r²SCAN": {"on_each_member's_sign": {"agree": 3, "disagree": 0}, "on_each_pair's_order": {"agree": 2, "disagree": 0, "too_close_to_tell": 1}, "mean_difference": 0.02, "mean_absolute_difference_as_percent_of_the_mean_size": 5.8, "mean_absolute_difference_in_changes_between_members_as_percent_of_their_mean_size": 16.7}, "RPBE against r²SCAN": {"on_each_member's_sign": {"agree": 3, "disagree": 0}, "on_each_pair's_order": {"agree": 2, "disagree": 0, "too_close_to_tell": 1}, "mean_difference": 0.0367, "mean_absolute_difference_as_percent_of_the_mean_size": 10.7, "mean_absolute_difference_in_changes_between_members_as_percent_of_their_mean_size": 25.0}}}, {"quantity": "activation energy in the easiest direction less the perfect crystal's, in eV", "methods_and_checks": ["r²SCAN forms and saddles in the DFT code, from a learned potential's search, with the other methods as single points on those structures, scaled to their own lattices. They're at 0 K, with one defect in a small periodic cell. Each activation energy counts from the lowest state in its own cell, so a boundary that binds the mover can have a higher one than the crystal and still carry more. H, B, C, N and O were made to travel only as interstitials. This sort missed its lab check, of activation energies in metals. Differences between guests in one metal were off by 0.41 eV, or 148% of their measured size. Differences between metals' self-diffusion were off by 0.50 eV, or 54% of their measured size. Most guests' measurements are of the triple product, which includes segregation, and were compared with the route's top over the guest in the perfect crystal. The median of three of our higher-energy boundaries stood for a polycrystal. Each was taken in its easiest direction, though a real polycrystal needs the harder ones too."], "members": [{"member": "Cu (fcc)", "r²SCAN": -0.55, "PBEsol": -0.5, "RPBE": -0.49}, {"member": "Mo (bcc)", "r²SCAN": -0.21, "PBEsol": -0.13, "RPBE": -0.16}, {"member": "Rh (fcc)", "r²SCAN": -1.02, "PBEsol": -1.15, "RPBE": -0.97}], "agreement": {"margin": 0.05, "all methods": {"on_each_member's_sign": {"agree": 3, "disagree": 0}, "on_each_pair's_order": {"agree": 3, "disagree": 0}}, "PBEsol against r²SCAN": {"on_each_member's_sign": {"agree": 3, "disagree": 0}, "on_each_pair's_order": {"agree": 3, "disagree": 0}, "mean_difference": 0.0, "mean_absolute_difference_as_percent_of_the_mean_size": 14.6, "mean_absolute_difference_in_changes_between_members_as_percent_of_their_mean_size": 25.9}, "RPBE against r²SCAN": {"on_each_member's_sign": {"agree": 3, "disagree": 0}, "on_each_pair's_order": {"agree": 3, "disagree": 0}, "mean_difference": 0.0533, "mean_absolute_difference_as_percent_of_the_mean_size": 9.0, "mean_absolute_difference_in_changes_between_members_as_percent_of_their_mean_size": 1.2}}}, {"quantity": "activation energy of that mover's dilute flux in the easiest direction less the perfect crystal's, in eV (with the segregation energy counted)", "methods_and_checks": ["r²SCAN forms and saddles in the DFT code, from a learned potential's search, with the other methods as single points on those structures, scaled to their own lattices. They're at 0 K, with one defect in a small periodic cell. Each activation energy counts from the lowest state in its own cell, so a boundary that binds the mover can have a higher one than the crystal and still carry more. H, B, C, N and O were made to travel only as interstitials. This sort missed its lab check, of activation energies in metals. Differences between guests in one metal were off by 0.41 eV, or 148% of their measured size. Differences between metals' self-diffusion were off by 0.50 eV, or 54% of their measured size. Most guests' measurements are of the triple product, which includes segregation, and were compared with the route's top over the guest in the perfect crystal. The median of three of our higher-energy boundaries stood for a polycrystal. Each was taken in its easiest direction, though a real polycrystal needs the harder ones too."], "members": [{"member": "Cu (fcc)", "r²SCAN": -0.82, "PBEsol": -0.74, "RPBE": -0.71}, {"member": "Mo (bcc)", "r²SCAN": -0.6, "PBEsol": -0.49, "RPBE": -0.52}, {"member": "Rh (fcc)", "r²SCAN": -1.39, "PBEsol": -1.52, "RPBE": -1.32}], "agreement": {"margin": 0.05, "all methods": {"on_each_member's_sign": {"agree": 3, "disagree": 0}, "on_each_pair's_order": {"agree": 3, "disagree": 0}}, "PBEsol against r²SCAN": {"on_each_member's_sign": {"agree": 3, "disagree": 0}, "on_each_pair's_order": {"agree": 3, "disagree": 0}, "mean_difference": 0.02, "mean_absolute_difference_as_percent_of_the_mean_size": 11.4, "mean_absolute_difference_in_changes_between_members_as_percent_of_their_mean_size": 30.4}, "RPBE against r²SCAN": {"on_each_member's_sign": {"agree": 3, "disagree": 0}, "on_each_pair's_order": {"agree": 3, "disagree": 0}, "mean_difference": 0.0867, "mean_absolute_difference_as_percent_of_the_mean_size": 9.3, "mean_absolute_difference_in_changes_between_members_as_percent_of_their_mean_size": 5.1}}}]}